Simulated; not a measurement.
{"property": "segregation of a dopant, solute or vacancy to a planar fault", "host": "AlP", "host_structure": "zinc-blende", "fault": "intrinsic stacking fault on (1 1 1)", "guest": "Fe on a site of Al, neutral", "series": ["Guests on sites of Al at the intrinsic stacking fault on (1 1 1) in zinc-blende AlP"], "definition": "A segregation energy is that of the cell with the guest at a site, less that with it at the reference, 12.3 Å from the fault's middle. A negative one means that the fault binds the guest. The record is for this charge alone, which needn't be the stable one.", "method": "r²SCAN, with plane waves and PAW, in a fixed periodic cell of 192 sites, in which the faults lie 25 Å apart and the guest 13.4 Å from its images. The learned potential PET-MAD, which knows no charge, relaxed 24 starts, with the guest or its neighbours pushed off each site. r²SCAN relaxed every atom, from each ideal site, shaken and without symmetry. The plane waves faded out smoothly about a cutoff of 510 eV, with Gaussian smearing of 0.01 eV, and energies are taken to zero width. The k-mesh was 2×2×1, shifted off Γ. The DFT code's search for lower electronic states ran on each final structure, and included magnetic ones. HSE06 and PBEsol repeated the main sites as single points on r²SCAN's structures, at 390 and 390 eV. The structures were scaled by 0.998 for PBEsol, which brings the pure host to that functional's own volume. There is no spin–orbit coupling, and no vibration or temperature. Neighbours are listed out to 2.89 Å, or to 1.22 times the nearest one's distance if that is more.", "known_errors": "No segregation energy has been checked against a measurement. Wider or longer cells moved ten guests' energies by 0.003 eV (3%) on average, and at most by 0.019. A search with about three times the starts, and harder shakes, changed one of 32 cases drawn at random by over 0.01 eV: an interstitial H, by 0.08. None of those guests had a lone pair.", "segregation_energy_on_the_site_nearest_the_fault's_middle_eV": {"r2SCAN": 0.004, "HSE06": -0.002, "PBEsol": 0.011}, "agreement": "A method is within 0.01 of zero, so the sign is unsure. They span 0.013, or 229% of their mean size.", "lowest_site_near_the_fault": {"height_ang": -2.78, "segregation_energy_eV": {"r2SCAN": -0.01, "HSE06": -0.012, "PBEsol": -0.012}}, "sites": [{"height_ang": 0.4, "segregation_energy_eV": {"r2SCAN": 0.004, "HSE06": -0.002, "PBEsol": 0.011}, "r2SCAN": {"without_the_guest": {"stacking": "hexagonal", "neighbours_ang": "3 P at 2.373, 1 P at 2.379", "bader_charge_e": 2.21}, "neighbours_ang": "1 P at 2.352, 3 P at 2.357", "move_off_the_site_ang": 0.0, "bader_charge_e": 0.96, "moment_muB": 3.69, "gap_on_a_mesh_that_misses_the_band_edges_eV": 1.22}}, {"height_ang": -2.78, "segregation_energy_eV": {"r2SCAN": -0.01, "HSE06": -0.012, "PBEsol": -0.012}, "r2SCAN": {"without_the_guest": {"stacking": "hexagonal", "neighbours_ang": "3 P at 2.374, 1 P at 2.379", "bader_charge_e": 2.21}, "neighbours_ang": "4 P at 2.354", "move_off_the_site_ang": 0.0, "bader_charge_e": 0.96, "moment_muB": 3.68, "gap_on_a_mesh_that_misses_the_band_edges_eV": 1.22}}, {"height_ang": 3.56, "segregation_energy_eV": {"r2SCAN": 0.015}, "r2SCAN": {"without_the_guest": {"stacking": "cubic", "neighbours_ang": "4 P at 2.371", "bader_charge_e": 2.22}, "neighbours_ang": "4 P at 2.355", "move_off_the_site_ang": 0.0, "bader_charge_e": 0.96, "moment_muB": 3.69, "gap_on_a_mesh_that_misses_the_band_edges_eV": 1.22}}, {"height_ang": -5.94, "segregation_energy_eV": {"r2SCAN": 0.0}, "r2SCAN": {"without_the_guest": {"stacking": "cubic", "neighbours_ang": "4 P at 2.372", "bader_charge_e": 2.21}, "neighbours_ang": "4 P at 2.353", "move_off_the_site_ang": 0.0, "bader_charge_e": 0.96, "moment_muB": 3.68, "gap_on_a_mesh_that_misses_the_band_edges_eV": 1.23}}, {"height_ang": 9.89, "segregation_energy_eV": {"r2SCAN": 0.001}, "r2SCAN": {"without_the_guest": {"stacking": "cubic", "neighbours_ang": "4 P at 2.372", "bader_charge_e": 2.21}, "neighbours_ang": "4 P at 2.353", "move_off_the_site_ang": 0.0, "bader_charge_e": 0.96, "moment_muB": 3.68, "gap_on_a_mesh_that_misses_the_band_edges_eV": 1.24}}, {"height_ang": -12.27, "role": "the reference", "stands_at_eV": 0.0, "r2SCAN": {"without_the_guest": {"stacking": "cubic", "neighbours_ang": "4 P at 2.372", "bader_charge_e": 2.21}, "neighbours_ang": "4 P at 2.353", "move_off_the_site_ang": 0.0, "bader_charge_e": 0.96, "moment_muB": 3.68, "gap_on_a_mesh_that_misses_the_band_edges_eV": 1.24}}], "change_in_the_fault's_energy_for_each_percent_of_those_sites_mJ_per_m2": {"about": "It's an estimate for dilute guests spread at random, with no segregation. One part sums the energies on the 4 atomic planes of Al nearest the fault, and is uncertain by about 0.2, from the reference alone. The other is from the fault's own stress, as each per cent changes the lattice by −0.01%, taken as alike along all axes.", "r2SCAN": 0.1, "its_parts": {"from_the_sites": 0.1, "from_the_lattice": 0.0}}, "relaxation_volume_at_the_reference_from_the_cell's_pressure_r2SCAN_ang3": -1.2, "clean_fault_r2SCAN": {"energy_mJ_per_m2": 22.4, "expansion_along_the_normal_ang": 0.019, "volume_for_each_site_ang3": 20.57}, "perfect_crystal_r2SCAN": {"space_group": "F-43m (216)", "unstrained_cell_to_which_the_indices_refer": {"a_ang": 5.478, "b_ang": 5.478, "c_ang": 5.478, "alpha": 90.0, "beta": 90.0, "gamma": 90.0}, "bulk_modulus_at_fixed_shape_and_sites_GPa": 90, "unstrained_gap_eV": 1.92}, "structures_r2SCAN": {"about": "The atoms are those nearest the guest, in Å from it, with z along the fault's normal.", "cell_ang": [[11.621, -6.709, 0.0], [0.0, 13.419, 0.0], [0.0, 0.0, 25.322]], "at_a_height_of_0.4_ang": ["Fe 0.000 0.000 0.000", "P 0.000 0.000 2.352", "P -1.923 -1.110 -0.792", "P 0.000 2.221 -0.792", "P 1.923 -1.110 -0.792", "Al 1.935 3.350 -0.003", "Al 3.868 0.001 -0.002", "Al -1.933 -3.351 -0.002", "Al 1.933 -3.351 -0.002", "Al -3.868 0.001 -0.003", "Al -1.935 3.350 -0.002", "Al -1.935 -1.117 3.159", "Al 0.000 2.235 3.159", "Al 1.935 -1.117 3.159", "Al -1.935 -1.117 -3.172", "Al 0.000 2.234 -3.172", "Al 1.935 -1.117 -3.172", "P 0.000 0.000 -3.975"], "at_the_reference": ["Fe 0.000 0.000 0.000", "P 0.000 0.000 2.353", "P 1.921 1.109 -0.783", "P 0.000 -2.218 -0.783", "P -1.921 1.109 -0.784", "Al -1.934 -1.117 3.157", "Al 0.000 2.234 3.157", "Al 1.933 1.116 -3.158", "Al 1.933 3.351 0.000", "Al 3.868 -0.001 0.000", "Al -1.935 -3.349 0.000", "Al 1.935 -1.117 3.157", "Al 0.000 -2.232 -3.158", "Al 1.935 -3.349 0.000", "Al -3.868 -0.001 0.000", "Al -1.933 1.116 -3.158", "Al -1.933 3.350 0.000"]}, "run_times": ["r²SCAN relaxation of the perfect crystal, in the DFT code (2 atoms): 7 s on 8 vCPUs (AMD EPYC).", "r²SCAN relaxation of a fault, with single points of it and of the perfect crystal, in the DFT code (16 atoms): 45 s on 16 vCPUs (Intel Xeon).", "a search of a guest's sites and forms on the learned potential PET-MAD (192 atoms): 63 s on 16 vCPUs (Intel Xeon).", "r²SCAN runs of the wide cell without a guest, in the DFT code, 2 runs (192 atoms): 31 to 68 s each on 16 vCPUs (AMD EPYC, AMD EPYC 9755).", "r²SCAN relaxation and single point of a guest at one site, in the DFT code, 6 runs (192 atoms): 428 to 1,541 s each on 16 vCPUs (AMD EPYC, Intel Xeon).", "HSE06 single points on r²SCAN's structures, in the DFT code (192 atoms): 81 s on one H100.", "PBEsol search for the perfect crystal's volume, in the DFT code (2 atoms): 6 s on 8 vCPUs (Intel Xeon).", "PBEsol single points on r²SCAN's structures, in the DFT code, 3 runs (192 atoms): 366 to 728 s each on 16 vCPUs (AMD EPYC 9755, Intel Xeon)."]}